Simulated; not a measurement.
{"formula": "ScHf4S8", "space_group": "R-3m", "property": "plasma frequency and Fermi velocity", "method": {"name": "r²SCAN", "program": "The DFT code and BoltzTraP2 26.3.1", "known_error": "In our tests on 28 metals, its plasma frequencies missed the measured ones by 13% in the median and were mostly too high, most of all in the magnets Fe and FeSn, at 1.7 and 2.6 times the measured."}, "notes": ["BoltzTraP2 interpolated the bands from 580 irreducible k-points. The sums over the Fermi surface are at 300 K, without spin–orbit coupling. The plasma frequency is Drude's, unscreened. All electrons are taken to have one mean free path λ, which isn't calculated. Correlations that make electrons heavier are left out."], "structure": {"cell": {"a": 7.188, "c": 18.139}, "sites": [["Sc", "3a", 0, 0, 0], ["Hf", "3b", 0, 0, 0.5], ["Hf", "9d", 0.5, 0, 0.5], ["S", "6c", 0, 0, 0.2465], ["S", "18h", 0.1653, 0.8347, 0.5834]], "relaxed_in": "r²SCAN", "starting_structure": "a guess, made by putting other elements into another crystal's structure, and relaxing or resizing it with learned potentials"}, "values": {"plasma_frequency_eV": 3.81, "rms_fermi_velocity_1e5_m_per_s": 6.27, "resistivity_times_mean_free_path_1e-16_ohm_m2": 22.0, "lowest_plasma_frequency_eV": 2.75, "highest_plasma_frequency_eV": 4.25, "resistivity_times_mean_free_path_along_best_axis_1e-16_ohm_m2": 17.7, "resistivity_times_mean_free_path_along_worst_axis_1e-16_ohm_m2": 43.0}, "ground_state": {"method": "r²SCAN", "program": "dft", "energy_above_hull_meV_per_atom": 0, "magnetic_order": "none"}, "notes_on_the_results": {"notes": ["The plasma frequency is 4.25 eV in the ab plane and 2.75 along c, with a root mean square of 3.81. On their own k-mesh, these sums have 0.29 states per eV and atom at the Fermi level.", "The resistivity times λ is 17.7 × 10⁻¹⁶ Ω m² in the ab plane and 43.0 along c, with a harmonic mean of 22.0."]}, "run_times": {"this_property": ["r²SCAN single point with band energies, 7 runs (13 atoms, 6×6×6 k-mesh): from 10 s (bands at 44 k-points) to 31 s (bands at 320 k-points) on 16 vCPUs (AMD EPYC), summing to 2.5 min.", "BoltzTraP2, band interpolation and Boltzmann transport, 4 runs (13 atoms, 4 bands): from 3 s (44 irreducible k-points) to 5 s (580 irreducible k-points) on 4 vCPUs (AMD EPYC), summing to 15 s.", "Together these used 40 vCPU-minutes."]}}